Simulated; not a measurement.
{"title": "S dissolved in TiAl, between its sites and at its vacancies", "series": ["Light impurities in TiAl, at Al vacancies", "Light impurities in TiAl, at Ti vacancies", "Light impurities in TiAl, between the sites", "S in intermetallic compounds, at vacancies", "S in intermetallic compounds, between the sites"], "method": "Plane-wave PAW DFT in VASP 6.6.1, in a neutral periodic cell of the ideal crystal, of fixed size, with no spin–orbit coupling. The supercells have no spin, though PBEsol tested the guest's main structures for a moment. The learned potentials PET-MAD-S 1.6 and PET-OMat-S 1.0 proposed structures and shaped the optimiser's steps, and give none of the values. r²SCAN relaxed them with quicker settings: a coarse 2×2×2 k-mesh, a smearing of 0.2 eV, a cutoff of 400 eV, and softer PAW datasets, some with fewer semicore shells. Those also gave the guest's force constants, by central differences with the host held still. Its final energies are single points at 500 eV, with the recommended or harder datasets, on a 5×5×4 mesh in the coarse mesh's density (Harris's energy), extrapolated from a smearing of 0.1 eV to none. For those each structure was given any symmetry that it had within 0.1 Å, and stretched to those datasets' lattice, which was relaxed at 800 eV. r²SCAN+rVV10, PBEsol and RPBE gave single points at those structures on the coarse mesh, stretched to each one's own lattice (for r²SCAN+rVV10 only to first order, by the pressure), and take r²SCAN's correction for the mesh and its force constants. Each relaxed its own gases and elements.", "search": "Each potential relaxed the guest from starts all over the crystal and within 2.8 Å of each vacancy, and shook the lowest forms. Forms with a neighbour of another element in the vacancy, and the guest at that neighbour's site, were also sought. r²SCAN screened the unlike low ones by single points, and relaxed the likeliest. A lower form can be missed, and the guest meets no other defect or guest. Twenty random cases were searched again, harder and from another seed but with the same potentials. They gave no lower interstitial, and one trap that was 0.04 eV lower. ", "definitions": "A solution energy is that of putting one guest atom in the crystal, in the lowest form found, and is positive where that costs energy. It's static unless it has the zero-point energies, of the guest and the gas alone. At a vacancy the guest may take the empty site or lie beside it, and the removed atom joins its own pure element (face-centred cubic Al; hexagonal close-packed Ti), so those energies are lower in a crystal that is poor in that element, and the sites are not for one equilibrium. A binding energy is that gained when an interstitial guest meets a vacancy that is already there. A solubility is the guests per host atom in equilibrium with 1 bar of each named gas, for an ideal gas and guests that don't meet. Above about −2 it only says how far the guest's activity must fall for the solution to be dilute, and any compound that the guest forms with the host would cap it. Values at a temperature count the guest's own harmonic vibrations and its equivalent places, but not the host's vibrations, expansion, melting or changes of phase, which can be worth a decade or two. A relaxation volume is the defect's swelling of the crystal at a fixed shape: the rise in the cell's pressure times its volume, over the bulk modulus for an even scaling of the perfect crystal. A free crystal's can differ much where the crystal is anisotropic or its atoms shift under pressure, and a small one even in sign. The strain energy is roughly what the even swelling would release, and hasn't been taken off.", "known_errors": "We found no sound measurement for this sort of guest and host, so these values are unchecked. In tests, a still finer mesh moved solution and binding energies by up to 0.07 eV (6%) in eight cases, harder datasets at 600 eV by up to 0.04 eV (1%) in six, and a self-consistent density moved five solution energies by up to 0.03 eV (1%). Seventeen metals' vacancies were within 3% of a second program's. The fine mesh's own correction can be 0.6 eV (20 to 60%), so the other methods, which borrow it, aren't wholly independent. The cell's size wasn't tested. Relaxation volumes come from the coarse mesh, and were up to 12% off for five interstitials, and probably about 20% for copper's vacancy, though one doubtful test gave 50%.", "doubts": ["In tests with spin in another program, r²SCAN gave this crystal moments, alone or around a vacancy, which are probably an error of that functional. These runs leave them out."], "host": {"name": "TiAl", "structure": "CuAu type", "space_group": "P4/mmm (123)", "r²SCAN lattice constants, Å": [2.812, 2.812, 4.065], "r²SCAN bulk modulus, under a uniform stretch with no relaxation, GPa": 121, "supercell": "96 sites, about 11 Å or more from their images", "formation energy, eV per atom": {"r²SCAN": -0.45, "r²SCAN+rVV10": -0.45, "PBEsol": -0.41, "RPBE": -0.4}, "r²SCAN mean Bader charges, e": {"Ti": 0.76, "Al": -0.76}}, "forms": {"as an interstitial": {"solution energy, eV": {"from S₂ gas": {"static": {"r²SCAN": -0.18, "r²SCAN+rVV10": -0.35, "PBEsol": -0.7, "RPBE": 0.07}, "with zero-point energies": {"r²SCAN": -0.13, "r²SCAN+rVV10": -0.3, "PBEsol": -0.64, "RPBE": 0.13}}, "from H₂S, leaving H₂": {"static": {"r²SCAN": 0.64, "r²SCAN+rVV10": 0.47, "PBEsol": 0.27, "RPBE": 0.84}, "with zero-point energies": {"r²SCAN": 0.58, "r²SCAN+rVV10": 0.4, "PBEsol": 0.21, "RPBE": 0.79}}}, "agreement": "r²SCAN, r²SCAN+rVV10, PBEsol and RPBE put the static solution energy from S₂ gas from -0.70 to 0.07 eV, a spread of 428% of r²SCAN's value, and differ on its sign.", "log₁₀ of the solubility in this form": {"under S₂": {"100 °C": {"r²SCAN": -3.6, "r²SCAN+rVV10": -1.3, "PBEsol": 3.3, "RPBE": -7.1}, "400 °C": {"r²SCAN": -4.5, "r²SCAN+rVV10": -3.2, "PBEsol": -0.6, "RPBE": -6.4}, "800 °C": {"r²SCAN": -4.8, "r²SCAN+rVV10": -4.0, "PBEsol": -2.4, "RPBE": -6.0}}, "under H₂S and H₂": {"100 °C": {"r²SCAN": -11.6, "r²SCAN+rVV10": -9.2, "PBEsol": -6.6, "RPBE": -14.4}, "400 °C": {"r²SCAN": -7.8, "r²SCAN+rVV10": -6.5, "PBEsol": -5.1, "RPBE": -9.4}, "800 °C": {"r²SCAN": -6.0, "r²SCAN+rVV10": -5.2, "PBEsol": -4.3, "RPBE": -7.0}}}, "r²SCAN's lowest form": {"form": "The guest lies 1.99 Å from the nearest site, which is one of Ti.", "guest's nearest atoms' distances, Å": {"Ti": [2.24, 2.24, 2.24, 2.24], "Al": [2.29, 2.29]}, "guest's Bader charge, e": -2.11, "guest's Bader volume, Å³": 19.8, "quanta of the guest's vibrations, meV": [40, 57, 57], "relaxation volume, Å³": 20.5, "strain energy of the fixed cell, eV": 0.1, "atoms around the guest (x y z from it, Å)": "Ti -1.59 -1.59 0.00; Ti -1.59 1.59 0.00; Ti 1.59 -1.59 0.00; Ti 1.59 1.59 0.00; Al 0.00 0.00 2.29; Al 0.00 0.00 -2.29; Al -2.85 0.00 2.05; Al 2.85 0.00 2.05"}}, "at the Al vacancy": {"lone vacancy's formation energy, eV": {"r²SCAN": 3.06, "r²SCAN+rVV10": 3.13, "PBEsol": 2.88, "RPBE": 2.72}, "solution energy, with the making of the vacancy, eV": {"from S₂ gas": {"static": {"r²SCAN": -0.34, "r²SCAN+rVV10": -0.55, "PBEsol": -0.81, "RPBE": -0.01}, "with zero-point energies": {"r²SCAN": -0.34, "r²SCAN+rVV10": -0.55, "PBEsol": -0.81, "RPBE": -0.01}}, "from H₂S, leaving H₂": {"static": {"r²SCAN": 0.48, "r²SCAN+rVV10": 0.27, "PBEsol": 0.15, "RPBE": 0.76}, "with zero-point energies": {"r²SCAN": 0.37, "r²SCAN+rVV10": 0.15, "PBEsol": 0.04, "RPBE": 0.65}}}, "binding energy, eV": {"static": {"r²SCAN": 3.22, "r²SCAN+rVV10": 3.33, "PBEsol": 3.0, "RPBE": 2.81}, "with zero-point energies": {"r²SCAN": 3.27, "r²SCAN+rVV10": 3.38, "PBEsol": 3.05, "RPBE": 2.86}}, "agreement": "r²SCAN, r²SCAN+rVV10, PBEsol and RPBE put the static binding energy from 2.81 to 3.33 eV, a spread of 16% of r²SCAN's value.", "log₁₀ of the vacancies per host atom that would trap half of the guests": {"100 °C": {"r²SCAN": -45.5, "r²SCAN+rVV10": -47.0, "PBEsol": -42.5, "RPBE": -40.0}, "400 °C": {"r²SCAN": -26.0, "r²SCAN+rVV10": -26.9, "PBEsol": -24.4, "RPBE": -23.0}, "800 °C": {"r²SCAN": -17.0, "r²SCAN+rVV10": -17.5, "PBEsol": -16.0, "RPBE": -15.1}}, "in r²SCAN": {"form": "The guest is on a site of Al, 0.0 Å from its centre.", "guest's nearest atoms' distances, Å": {"Ti": [2.77, 2.77, 2.77, 2.77, 2.77, 2.77, 2.77, 2.77], "Al": [2.94, 2.94, 2.94, 2.94]}, "guest's Bader charge, e": -1.52, "guest's Bader volume, Å³": 21.5, "quanta of the guest's vibrations, meV": [15, 15, 15], "relaxation volume, Å³": -4.0, "strain energy of the fixed cell, eV": 0.0, "atoms around the guest (x y z from it, Å)": "Ti 1.39 -1.39 -1.95; Ti 1.39 1.39 -1.95; Ti -1.39 -1.39 -1.95; Ti -1.39 1.39 -1.95; Ti 1.39 1.39 1.95; Ti 1.39 -1.39 1.95; Ti -1.39 1.39 1.95; Ti -1.39 -1.39 1.95; Al 0.00 2.94 0.00; Al 0.00 -2.94 0.00; Al -2.94 0.00 0.00; Al 2.94 0.00 0.00"}}, "at the Ti vacancy": {"lone vacancy's formation energy, eV": {"r²SCAN": 2.07, "r²SCAN+rVV10": 2.14, "PBEsol": 1.97, "RPBE": 1.8}, "solution energy, with the making of the vacancy, eV": {"from S₂ gas": {"static": {"r²SCAN": -0.31, "r²SCAN+rVV10": -0.51, "PBEsol": -0.97, "RPBE": -0.16}, "with zero-point energies": {"r²SCAN": -0.3, "r²SCAN+rVV10": -0.5, "PBEsol": -0.95, "RPBE": -0.14}}, "from H₂S, leaving H₂": {"static": {"r²SCAN": 0.51, "r²SCAN+rVV10": 0.3, "PBEsol": 0.0, "RPBE": 0.61}, "with zero-point energies": {"r²SCAN": 0.41, "r²SCAN+rVV10": 0.2, "PBEsol": -0.1, "RPBE": 0.52}}}, "binding energy, eV": {"static": {"r²SCAN": 2.2, "r²SCAN+rVV10": 2.3, "PBEsol": 2.24, "RPBE": 2.04}, "with zero-point energies": {"r²SCAN": 2.24, "r²SCAN+rVV10": 2.34, "PBEsol": 2.28, "RPBE": 2.07}}, "agreement": "r²SCAN, r²SCAN+rVV10, PBEsol and RPBE put the static binding energy from 2.04 to 2.30 eV, a spread of 12% of r²SCAN's value.", "log₁₀ of the vacancies per host atom that would trap half of the guests": {"100 °C": {"r²SCAN": -31.1, "r²SCAN+rVV10": -32.4, "PBEsol": -31.6, "RPBE": -28.8}, "400 °C": {"r²SCAN": -17.8, "r²SCAN+rVV10": -18.5, "PBEsol": -18.1, "RPBE": -16.5}, "800 °C": {"r²SCAN": -11.6, "r²SCAN+rVV10": -12.1, "PBEsol": -11.8, "RPBE": -10.8}}, "in r²SCAN": {"form": "The guest is on a site of Ti, 0.0 Å from its centre.", "guest's nearest atoms' distances, Å": {"Ti": [2.49, 2.49, 2.49, 2.49], "Al": [2.94, 2.94, 2.94, 2.94, 2.94, 2.94, 2.94, 2.94]}, "guest's Bader charge, e": -1.46, "guest's Bader volume, Å³": 19.9, "quanta of the guest's vibrations, meV": [21, 27, 27], "relaxation volume, Å³": -1.9, "strain energy of the fixed cell, eV": 0.0, "atoms around the guest (x y z from it, Å)": "Ti 0.00 2.49 0.00; Ti 0.00 -2.49 0.00; Ti -2.49 0.00 0.00; Ti 2.49 0.00 0.00; Al -1.43 1.43 2.14; Al -1.43 -1.43 2.14; Al 1.43 1.43 2.14; Al 1.43 -1.43 2.14; Al -1.43 1.43 -2.14; Al -1.43 -1.43 -2.14; Al 1.43 1.43 -2.14; Al 1.43 -1.43 -2.14"}}}, "run_times": ["a perfect crystal, relaxed in r²SCAN in VASP, 4 runs (1 to 2 atoms): 39 to 251 s each on 32 vCPUs (AMD EPYC).", "a perfect crystal, relaxed in PBEsol in VASP, 3 runs (1 to 2 atoms): 27 to 151 s each on 32 vCPUs (AMD EPYC, Intel Xeon).", "a perfect crystal, relaxed in RPBE in VASP, 3 runs (1 to 2 atoms): 27 to 138 s each on 32 vCPUs (AMD EPYC).", "a perfect crystal, relaxed in r²SCAN+rVV10 in VASP, 3 runs (1 to 2 atoms): 52 to 262 s each on 32 vCPUs (AMD EPYC).", "a reference gas, relaxed in r²SCAN in VASP, with its vibrations, 3 runs (2 to 3 atoms): 197 to 384 s each on 16 vCPUs (AMD EPYC).", "a reference gas, relaxed in PBEsol in VASP, with its vibrations, 3 runs (2 to 3 atoms): 159 to 232 s each on 16 vCPUs (AMD EPYC).", "a reference gas, relaxed in RPBE in VASP, with its vibrations, 3 runs (2 to 3 atoms): 90 to 222 s each on 16 vCPUs (AMD EPYC, Intel Xeon).", "a reference gas, relaxed in r²SCAN+rVV10 in VASP, with its vibrations, 3 runs (2 to 3 atoms): 550 to 1,131 s each on 16 vCPUs (AMD EPYC, Intel Xeon).", "single points in r²SCAN and r²SCAN+rVV10 in VASP, with Bader charges by critic2, and r²SCAN's levels on the fine mesh, 8 runs (95 to 97 atoms): 2,297 to 4,230 s each on 32 vCPUs (AMD EPYC, Intel Xeon).", "a PBEsol single point in VASP, on the coarse mesh, 8 runs (95 to 97 atoms): 509 to 730 s each on 16 vCPUs (AMD EPYC, Intel Xeon).", "a RPBE single point in VASP, on the coarse mesh, 8 runs (95 to 97 atoms): 550 to 912 s each on 16 vCPUs (AMD EPYC, Intel Xeon).", "a search for forms and paths with the learned potential PET-MAD-S 1.6, which only proposes structures (97 atoms): 543 s on 8 vCPUs (Intel Xeon).", "a search for forms and paths with the learned potential PET-OMat-S 1.0, which only proposes structures (97 atoms): 257 s on 8 vCPUs (Intel Xeon).", "the choice of the next runs, with any further paths from the learned potential PET-MAD-S 1.6, 4 runs: 1 to 3 s each on 4 vCPUs (AMD EPYC, Intel Xeon).", "a r²SCAN single point in VASP, to screen a proposed structure, 16 runs (95 to 97 atoms): 476 to 3,031 s each on 16 vCPUs (AMD EPYC, Intel Xeon).", "a r²SCAN relaxation in VASP, with the guest's force constants, 4 runs (96 to 97 atoms): 1,209 to 2,521 s each on 32 vCPUs (AMD EPYC, Intel Xeon).", "a r²SCAN search for a saddle in VASP, with the guest's force constants and a descent to its ends, 2 runs (97 atoms): 3,121 to 5,935 s each on 32 vCPUs (AMD EPYC).", "PBEsol single points in VASP, with and without spin, 4 runs (96 to 97 atoms): 1,126 to 1,725 s each on 16 vCPUs (AMD EPYC, Intel Xeon).", "a search for single sites' forms with the learned potential PET-MAD-S 1.6, which only proposes structures, 2 runs (95 atoms): 274 to 275 s each on 4 vCPUs (AMD EPYC).", "a search for single sites' forms with the learned potential PET-OMat-S 1.0, which only proposes structures, 2 runs (95 atoms): 157 to 168 s each on 4 vCPUs (AMD EPYC).", "a r²SCAN relaxation in VASP, 3 runs (95 atoms): 1,170 to 1,237 s each on 32 vCPUs (AMD EPYC, Intel Xeon).", "a search for the guest's forms at a vacancy with the learned potential PET-MAD-S 1.6, which only proposes structures, 4 runs (96 atoms): 142 to 261 s each on 8 vCPUs (AMD EPYC, Intel Xeon).", "a search for the guest's forms at a vacancy with the learned potential PET-OMat-S 1.0, which only proposes structures, 2 runs (96 atoms): 65 to 130 s each on 8 vCPUs (AMD EPYC, Intel Xeon)."]}